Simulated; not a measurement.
{"series": "Core-level shifts of the host's atoms around a guest on a site of As next to a vacancy of Al in zinc-blende AlAs", "what_changes": "the guest and the charge, and with them at times the shape or the kind of site", "about": "These values are gathered from the members' own records, and the series may have further members that aren't given here. A pair of members is compared in the methods that have both. The methods disagree on it if two put it in opposite orders, each by more than any stated margin, and it's otherwise too close to tell if one is within that margin. Signs are counted likewise. A percentage is null where the mean size is within the margin. Agreement between methods doesn't show that they're right.", "quantities": [{"quantity": "the Al 2p shift of the defect's own Al, or else of the one whose bonds it changes most, or if our count of bonds finds none, of the one within 5.5 Å that has the largest initial-state shift, against its own site in the perfect crystal (or, if it's on none, the mean of the sites), in eV", "methods_and_checks": ["Each is a ΔSCF shift in VASP, with a whole core hole, on r²SCAN's structure in a cell of 216 sites, and is positive for a higher binding energy. A small v is a vacancy. This method missed its lab check: r²SCAN's shifts of hosts' atoms were a mean 56% off those measured for the same bonds at surfaces, at interfaces and in films, mostly too large at charged defects and too small at neutral ones, and its shifts of guests were 89% off. That of Si–H in silicon had the wrong sign, and no metal's line was checked. In our tests on a few gas molecules, the frozen core of this PAW file for Al put two Al 2p shifts a mean 0.15 eV (12%) off all-electron ΔSCF's in PySCF. With one k-point, atoms that should be alike beside a deep defect in silicon can differ in their places and shifts, and the most shifted of them is the one given. This host has shown the same error."], "members": [{"member": "O_As–v_Al(-2)", "note": "The Al is on or near a site of its own, 1.9 Å from the nearest part of the defect, and has 1 O at 1.91 Å and 3 As at 2.48 to 2.52 Å. Another Al's initial-state shift in r²SCAN is the other way, -0.81 eV against this one's +0.33.", "r²SCAN": 0.49, "HSE06": 0.49, "PBEsol": 0.41}, {"member": "Te_As–v_Al(-2)", "note": "The Al is on or near a site of its own, 2.6 Å from the nearest part of the defect, and has 3 As at 2.45 Å and 1 Te at 2.63 Å.", "r²SCAN": -0.43, "HSE06": -0.41, "PBEsol": -0.41}], "agreement": {"margin": 0.1, "all methods": {"on_each_member's_sign": {"agree": 2, "disagree": 0}, "on_each_pair's_order": {"agree": 1, "disagree": 0}}, "HSE06 against r²SCAN": {"on_each_member's_sign": {"agree": 2, "disagree": 0}, "on_each_pair's_order": {"agree": 1, "disagree": 0}, "mean_difference": 0.01, "mean_absolute_difference_as_percent_of_the_mean_size": 2.2, "mean_absolute_difference_in_changes_between_members_as_percent_of_their_mean_size": 2.2}, "PBEsol against r²SCAN": {"on_each_member's_sign": {"agree": 2, "disagree": 0}, "on_each_pair's_order": {"agree": 1, "disagree": 0}, "mean_difference": -0.03, "mean_absolute_difference_as_percent_of_the_mean_size": 10.9, "mean_absolute_difference_in_changes_between_members_as_percent_of_their_mean_size": 10.9}}}, {"quantity": "the As 3d shift of any As that is bonded to H, or else of the defect's own As, or else of the one whose bonds it changes most, or if our count of bonds finds none, of the one within 5.5 Å that has the largest initial-state shift, against its own site in the perfect crystal (or, if it's on none, the mean of the sites), in eV", "methods_and_checks": ["Each is a ΔSCF shift in VASP, with a whole core hole, on r²SCAN's structure in a cell of 216 sites, and is positive for a higher binding energy. A small v is a vacancy. This method missed its lab check: r²SCAN's shifts of hosts' atoms were a mean 56% off those measured for the same bonds at surfaces, at interfaces and in films, mostly too large at charged defects and too small at neutral ones, and its shifts of guests were 89% off. That of Si–H in silicon had the wrong sign, and no metal's line was checked. This PAW file for As freezes the shallow 3d shell that holds the hole, which can put its shifts off, above all beside O or F. With one k-point, atoms that should be alike beside a deep defect in silicon can differ in their places and shifts, and the most shifted of them is the one given. This host has shown the same error."], "members": [{"member": "O_As–v_Al(-2)", "note": "The As is on or near a site of its own, 2.2 Å from the nearest part of the defect, and has 3 Al at 2.40 to 2.41 Å.", "r²SCAN": -1.49, "HSE06": -1.5, "PBEsol": -1.36}, {"member": "Te_As–v_Al(-2)", "note": "The As is on or near a site of its own, 2.3 Å from the nearest part of the defect, and has 3 Al at 2.40 to 2.41 Å.", "r²SCAN": -1.48, "HSE06": -1.48, "PBEsol": -1.35}], "agreement": {"margin": 0.1, "all methods": {"on_each_member's_sign": {"agree": 2, "disagree": 0}, "on_each_pair's_order": {"agree": 0, "disagree": 0, "too_close_to_tell": 1}}, "HSE06 against r²SCAN": {"on_each_member's_sign": {"agree": 2, "disagree": 0}, "on_each_pair's_order": {"agree": 0, "disagree": 0, "too_close_to_tell": 1}, "mean_difference": -0.005, "mean_absolute_difference_as_percent_of_the_mean_size": 0.3, "mean_absolute_difference_in_changes_between_members_as_percent_of_their_mean_size": null}, "PBEsol against r²SCAN": {"on_each_member's_sign": {"agree": 2, "disagree": 0}, "on_each_pair's_order": {"agree": 0, "disagree": 0, "too_close_to_tell": 1}, "mean_difference": 0.13, "mean_absolute_difference_as_percent_of_the_mean_size": 8.8, "mean_absolute_difference_in_changes_between_members_as_percent_of_their_mean_size": null}}}]}